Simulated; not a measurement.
{"title": "Electromigration barriers: the divacancy in CoSi", "crystal": {"formula": "CoSi", "structure": "B20", "space group": "P2_13 (198)", "r²SCAN conventional cell's edges in Å, and its angles": [4.382, 4.382, 4.382, 90.0, 90.0, 90.0]}, "method": "Plane-wave PAW DFT in our DFT code, in a periodic cell of 128 sites, at the perfect crystal's lattice at 0 K, with no spin–orbit coupling or zero-point energy. The learned potential PET-MAD proposed the starting structures, and gives none of the values. Structures and vibrations are r²SCAN's, with collinear spin in a defect's cell, started on its Co, with 0.25 eV of Gaussian smearing and k-points about 0.25 Å⁻¹ apart. Energies are single points on an interpolated mesh that is three times as fine, extrapolated from 0.15 eV of smearing to none, each with a search for lower electronic and magnetic states at 0.36 Å⁻¹. PBEsol and RPBE take those structures, scaled to their own volumes of the crystal. The smooth cutoff's middle is 510 eV in r²SCAN and 390 eV in the others. Each energy is corrected to zero pressure, by r²SCAN's stress and bulk modulus. The vibrations of form 2, form 3, form 4, form 5, the saddle of hop 6, the saddle of hop 9, the saddle of hop 10, the saddle of hop 11 and the saddle of hop 12 were run separately, in 958 minutes on an H100, and aren't among its listed runs.", "lab_check": "This method missed its lab check. The main method differed from the measured values of 12 energies of vacancies' formation and migration by 12% on average; 5 elements' activation energies of self-diffusion by 3% on average; 5 elements' diffusion coefficients at high temperatures by a factor of 6.9 on average (all too low); 7 tracers' activation energies in compounds by 27% on average (5 too high); and 4 tracers' diffusion coefficients in compounds by a factor of 110 on average (all too low). Those are in Al, Co, Cu, Mo, MoSi2, Ni2Si, Ni3Al, NiAl, TiAl and W, and we found no firm value for Ru, Rh or Ir. Only the compounds' tracers were outside our limits. Compounds were taken as exactly stoichiometric, though a slight excess of one element can move their energies by more than these misses.", "our_tests": "In r²SCAN, in five or six crystals of high symmetry, cells of over twice the size moved 24 single defects' formation energies by 2% on average (0.13 eV at most), and 10 vacancies' barriers by 2% (0.08 eV). One of those cells' 9 searches for an interstitial missed its lowest form, by 0.2 eV. Denser k-points moved such energies by under 1% on average, and prefactors by up to threefold. A second search, on another potential, repeated 20 of 20 defects' barriers, and VASP's single points differed on 13 by under 1% on average (0.04 eV at most). A search can still miss a lower form or route. ", "about": "As this defect travels it carries 1 Co atom the other way and 1 Si atom the other way. A migration barrier is the highest saddle of the lowest route found on which the defect advances without end, over the lowest form that has the same atoms, which needn't lie on that route. How much it carries depends on its number too, so the activation energy adds its formation energy, with atoms taken from or given to the bulk. That is an effective energy at 300 °C, with the chemical potentials that the bulk's single defects set at the exact composition. Rates are from classical harmonic transition-state theory, with the forms in equilibrium with each other, and are poor for barriers under about 0.15 eV. All methods use r²SCAN's vibrations of all the free atoms, in which any mode under 1.0 THz counts as that, but for a saddle's unstable one. Diffusion is that of a walk on the listed hops. A hop with no prefactor of its own takes that of r²SCAN's limiting one, and a form with no vibrations of its own takes the entropy of r²SCAN's lowest. The walk's count of parallel paths can be threefold off. The temperatures stand for a working chip, an accelerated test and the hottest step in making its wiring, at zero pressure. The current's force isn't calculated here. Lengths are in Å, volumes in Å³, charges in e and moments in μB. Bader charges are rough, and are left out where the program found their basins unstable.", "search": {"about": "The potential tried hops of near atoms of either element into an empty site, and of two in a chain where one alone fell back. The defect had to stay within about 5 Å across, with at most three further misplaced atoms or empty sites. It sought no saddle over 7 eV. r²SCAN screened the likely hops by single points, and refined the lowest routes by climbing-image elastic bands.", "on the potential": {"forms": 212, "elastic bands": 658}, "in r²SCAN": {"single points": 35, "relaxations": 11, "elastic bands": 13}}, "effective formation energy of its lowest form, eV": {"r²SCAN": 2.4, "PBEsol": 2.97, "RPBE": 2.45, "spread": "0.57 eV, or 22% of their mean size"}, "binding energy of form 1 against its parts far apart (Si vacancy and Co vacancy), in eV, positive if bound": {"r²SCAN": 0.07, "PBEsol": 0.3, "RPBE": 0.23}, "supercell": [[8.7646, 8.7646, 0.0], [8.7646, 0.0, 8.7646], [8.7646, -8.7646, 0.0]], "perfect crystal, in r²SCAN": {"Si": {"mean Bader charge": 0.53, "mean Bader volume": 10.1}, "Co": {"mean Bader charge": -0.53, "mean Bader volume": 11.0}}, "forms, with energies over each method's lowest": [{"form": 1, "energy, eV": {"r²SCAN": 0.0, "PBEsol": 0.0, "RPBE": 0.0}, "in r²SCAN": {"parts": [{"part": "Si vacancy", "neighbours": {"Co": "1 at 2.29, 1 at 2.36, 1 at 2.37, 2 at 2.45, 1 at 2.49", "Si": "1 at 2.55, 5 at 2.61"}, "neighbours in the perfect cell": {"Co": "1 at 2.29, 3 at 2.31, 3 at 2.40", "Si": "6 at 2.71"}, "neighbours' mean Bader charges": {"Co": -0.5, "Si": 0.47}}, {"part": "Co vacancy", "neighbours": {"Si": "1 at 2.11, 1 at 2.22, 1 at 2.24, 1 at 2.34, 2 at 2.39", "Co": "1 at 2.63, 1 at 2.65, 1 at 2.67, 2 at 2.72, 1 at 2.76"}, "neighbours in the perfect cell": {"Si": "1 at 2.29, 3 at 2.31, 3 at 2.40", "Co": "6 at 2.70"}, "neighbours' mean Bader charges": {"Si": 0.5, "Co": -0.58}}], "the parts' distances from each other": [2.31], "structure": {"elements, in order": "Si63Co63", "positions": [[12.4561, -5.0709, 3.6878], [2.8755, 0.6891, 1.4771], [18.2111, 1.493, 2.878], [10.2296, -5.9405, 0.6122], [8.0721, -0.6974, 3.6897], [7.2585, -3.7088, 1.4955], [13.8297, 5.8887, 2.8758], [5.8832, -1.509, 0.6818], [8.0838, 3.6976, 3.6982], [7.2635, 0.686, 1.5063], [5.0705, 1.501, 2.8831], [5.8961, 2.8817, 0.6827], [16.8951, -5.1537, 8.0618], [7.3297, 0.714, 5.9594], [22.5741, 1.5055, 7.2497], [14.6508, -5.8939, 5.0715], [16.8488, -0.6731, 3.6798], [7.2625, 5.0755, 1.5044], [13.8361, -2.8768, 2.8763], [14.6638, -1.4984, 0.6883], [12.4548, -0.6877, 3.7125], [11.6421, -3.7154, 1.4953], [9.4499, -2.8868, 2.8713], [10.2665, -1.5069, 0.6849], [12.4332, -0.6644, 8.0837], [11.6372, -3.6972, 5.8859], [18.2185, 5.8823, 7.2583], [10.2761, -1.5131, 5.0668], [12.4495, 3.6926, 3.7083], [11.6343, 0.6882, 1.5074], [9.4533, 1.5104, 2.8694], [10.2687, 2.8811, 0.6893], [12.47, 3.7003, 8.081], [11.5699, 0.7224, 5.9562], [10.2411, 2.8256, 5.1325], [12.4622, 8.0806, 3.6956], [11.6259, 5.081, 1.5058], [9.4539, 5.8935, 2.875], [10.2252, 7.3439, 0.6372], [21.2166, -0.6869, 8.0771], [11.6494, 5.0741, 5.8863], [18.2048, -2.8729, 7.2654], [19.0324, -1.5067, 5.0716], [16.8393, -0.6895, 8.0783], [16.023, -3.6969, 5.8934], [13.8359, -2.8773, 7.2629], [14.6454, -1.4995, 5.0656], [16.8425, 3.6919, 3.687], [16.0769, 0.6489, 1.4506], [13.8312, 1.5005, 2.8791], [14.6436, 2.8834, 0.6985], [16.8443, 3.7032, 8.0772], [16.0175, 0.683, 5.883], [13.8386, 1.5066, 7.262], [14.6488, 2.8745, 5.0686], [16.9662, 8.2282, 8.1281], [16.0264, 5.0781, 5.8899], [13.8461, 5.895, 7.2599], [14.6652, 7.2706, 5.0754], [21.2228, 3.6945, 8.0786], [20.4066, 0.6833, 5.8856], [18.211, 1.5061, 7.2584], [19.0313, 2.874, 5.0561], [10.31, -5.0362, 2.799], [12.5298, -5.9407, 1.5518], [11.591, -7.2188, 3.7393], [5.0112, -3.747, 0.6364], [5.9391, -0.6355, 2.828], [8.1265, -1.561, 1.5508], [7.2084, -2.8282, 3.7462], [5.0343, 0.6374, 0.6417], [14.7066, -5.0229, 2.8307], [8.1263, 2.8321, 1.5526], [7.2224, 1.5574, 3.767], [13.7877, -8.134, 5.0273], [14.7117, -5.0256, 7.207], [16.8876, -5.9367, 5.9392], [15.8882, -7.2085, 8.1505], [13.7991, -3.737, 0.6335], [14.6978, -0.6307, 2.8252], [16.9133, -1.5364, 1.5486], [15.9809, -2.82, 3.7451], [9.3949, -3.7507, 0.6339], [10.3268, -0.638, 2.8292], [12.5087, -1.5566, 1.559], [11.5916, -2.8407, 3.7356], [9.3971, -3.7512, 5.0109], [10.3143, -0.6866, 7.206], [12.5078, -1.5658, 5.9503], [11.5901, -2.8249, 8.1331], [9.3998, 0.636, 0.6367], [10.3202, 3.7444, 2.8373], [12.5033, 2.827, 1.5629], [11.5794, 1.5512, 3.7597], [9.3794, 0.6094, 4.978], [19.0953, -4.9799, 7.1967], [12.5061, 2.8304, 5.9538], [11.6426, 1.5698, 8.1617], [9.3965, 5.021, 0.6348], [19.0837, -0.606, 2.7881], [3.7435, -1.5527, 1.5522], [11.5831, 5.948, 3.7471], [18.162, -3.7601, 5.03], [19.0783, -0.6381, 7.21], [21.2814, -1.5516, 5.9417], [20.3565, -2.828, 8.1365], [13.7835, -3.7484, 5.0196], [14.7003, -0.6373, 7.2101], [16.8899, -1.5527, 5.9297], [15.9771, -2.8382, 8.1334], [13.7688, 0.6207, 0.6269], [14.706, 3.7436, 2.8255], [8.1568, -5.9914, 1.544], [15.9686, 1.5496, 3.7459], [13.7566, 0.6418, 5.0332], [14.7132, 3.7541, 7.2087], [16.8913, 2.8273, 5.9327], [15.9788, 1.5547, 8.1236], [13.7847, 5.0194, 5.0159], [23.4884, -0.6217, 7.2211], [8.1428, -1.5391, 5.9636], [15.9935, 5.9848, 8.1264], [18.1698, 0.6327, 5.0221], [19.0811, 3.7435, 7.2078], [12.4994, -5.9318, 5.9272], [20.3509, 1.5563, 8.1269]]}}}, {"form": 2, "energy, eV": {"r²SCAN": 0.01, "PBEsol": 0.06, "RPBE": 0.06}, "in r²SCAN": {"parts": ["Si vacancy", "Co vacancy"], "the parts' distances from each other": [2.4], "its vibrations' entropy over form 1's, with thermal expansion, in k": -0.3, "its share of these defects at 300 °C": 0.25}}, {"form": 3, "energy, eV": {"r²SCAN": 0.05, "PBEsol": 0.15, "RPBE": 0.12}, "in r²SCAN": {"parts": ["Si vacancy", "Co vacancy"], "the parts' distances from each other": [5.0], "its vibrations' entropy over form 1's, with thermal expansion, in k": -0.1, "its share of these defects at 300 °C": 0.14}}, {"form": 4, "energy, eV": {"r²SCAN": 0.05, "PBEsol": 0.19, "RPBE": 0.14}, "in r²SCAN": {"parts": ["Si vacancy", "Co vacancy"], "the parts' distances from each other": [4.91], "its vibrations' entropy over form 1's, with thermal expansion, in k": -0.3, "its share of these defects at 300 °C": 0.1}}, {"form": 5, "energy, eV": {"r²SCAN": 0.07, "PBEsol": 0.21, "RPBE": 0.17}, "in r²SCAN": {"parts": ["Si vacancy", "Co vacancy"], "the parts' distances from each other": [5.04], "its vibrations' entropy over form 1's, with thermal expansion, in k": -0.2, "its share of these defects at 300 °C": 0.09}}, {"form": 6, "energy, eV": {"r²SCAN": 0.44, "PBEsol": 0.56, "RPBE": 0.5}, "in r²SCAN": {"parts": ["Co vacancy", "Co vacancy", {"part": "Co on Si's site", "moment": 1.53}], "the parts' distances from each other, from an antisite's lattice site": [3.91, 2.4, 2.4]}}, {"form": 7, "energy, eV": {"r²SCAN": 0.49, "PBEsol": 0.65, "RPBE": 0.57}, "in r²SCAN": {"parts": ["Co vacancy", "Co vacancy", {"part": "Co on Si's site", "moment": 1.6}], "the parts' distances from each other, from an antisite's lattice site": [2.7, 2.31, 2.4]}}, {"form": 8, "energy, eV": {"r²SCAN": 0.51, "PBEsol": 0.66, "RPBE": 0.6}, "in r²SCAN": {"parts": ["Co vacancy", "Co vacancy", {"part": "Co on Si's site", "moment": 1.69}], "the parts' distances from each other, from an antisite's lattice site": [3.91, 2.31, 2.4]}}, {"form": 9, "energy, eV": {"r²SCAN": 0.55, "PBEsol": 0.69, "RPBE": 0.61}, "in r²SCAN": {"parts": ["Co vacancy", "Co vacancy", {"part": "Co on Si's site", "moment": 1.67}], "the parts' distances from each other, from an antisite's lattice site": [4.38, 2.31, 2.4]}}, {"form": 10, "energy, eV": {"r²SCAN": 0.86, "PBEsol": 0.96, "RPBE": 0.85}, "in r²SCAN": {"parts": ["Co vacancy", "Co vacancy", {"part": "Co on Si's site", "moment": 1.85}], "the parts' distances from each other, from an antisite's lattice site": [2.7, 2.31, 2.31]}}], "hops, with energies likewise": [{"hop": 1, "from form": 2, "to form": 1, "moves": ["Si goes 2.5 Å, from Si's site to Si's site"], "saddle, eV": {"r²SCAN": 0.63, "PBEsol": 0.58, "RPBE": 0.55}}, {"hop": 2, "from form": 2, "to form": 2, "moves": ["Si goes 2.53 Å, from Si's site to Si's site"], "saddle, eV": {"r²SCAN": 0.78, "PBEsol": 0.82, "RPBE": 0.77}}, {"hop": 3, "from form": 7, "to form": 2, "moves": ["Co goes 1.99 Å, from Si's site to Co's site"], "saddle, eV": {"r²SCAN": 1.02, "PBEsol": 1.04, "RPBE": 0.93}}, {"hop": 4, "from form": 8, "to form": 2, "moves": ["Co goes 2.24 Å along about ⟨01-2⟩, from Si's site to Co's site"], "saddle, eV": {"r²SCAN": 1.16, "PBEsol": 1.42, "RPBE": 1.23}}, {"hop": 5, "from form": 9, "to form": 2, "moves": ["Co goes 2.4 Å, from Si's site to Co's site"], "saddle, eV": {"r²SCAN": 1.18, "PBEsol": 1.41, "RPBE": 1.22}}, {"hop": 6, "from form": 10, "to form": 1, "moves": ["Co goes 2.04 Å along about ⟨1-20⟩, from Si's site to Co's site"], "saddle, eV": {"r²SCAN": 1.29, "PBEsol": 1.34, "RPBE": 1.19}, "r²SCAN Vineyard prefactor from form 1, THz": 46.0}, {"hop": 7, "from form": 6, "to form": 2, "moves": ["Co goes 2.38 Å along about ⟨201⟩, from Si's site to Co's site"], "saddle, eV": {"r²SCAN": 1.32, "PBEsol": 1.53, "RPBE": 1.35}}, {"hop": 8, "from form": 1, "to form": 9, "moves": ["Co goes 2.31 Å, from Co's site to Si's site"], "saddle, eV": {"r²SCAN": 1.37, "PBEsol": 1.52, "RPBE": 1.33}, "r²SCAN Vineyard prefactor from form 1, THz": 4.2}, {"hop": 9, "from form": 1, "to form": 7, "moves": ["Co goes 2.06 Å, from Co's site to Si's site"], "saddle, eV": {"r²SCAN": 1.41, "PBEsol": 1.42, "RPBE": 1.26}, "r²SCAN Vineyard prefactor from form 1, THz": 19.0}, {"hop": 10, "from form": 1, "to form": 10, "moves": ["Co goes 2.17 Å, from Co's site to Si's site"], "saddle, eV": {"r²SCAN": 1.45, "PBEsol": 1.61, "RPBE": 1.41}, "r²SCAN Vineyard prefactor from form 1, THz": 33.0}, {"hop": 11, "from form": 1, "to form": 8, "moves": ["Co goes 2.35 Å, from Co's site to Si's site"], "saddle, eV": {"r²SCAN": 1.41, "PBEsol": 1.6, "RPBE": 1.41}, "r²SCAN Vineyard prefactor from form 1, THz": 5.1}, {"hop": 12, "from form": 2, "to form": 6, "moves": ["Co goes 2.28 Å along about ⟨012⟩, from Co's site to Si's site"], "saddle, eV": {"r²SCAN": 1.44, "PBEsol": 1.6, "RPBE": 1.42}, "r²SCAN Vineyard prefactor from form 1, THz": 8.3}], "directions": {"in any direction": {"the hops in one period of r²SCAN's route, each in some orientation and sense": [8, 5, 2, 1], "limiting hop": {"r²SCAN": 8, "PBEsol": 9, "RPBE": 9}, "migration barrier, eV": {"r²SCAN": 1.37, "PBEsol": 1.42, "RPBE": 1.26, "spread": "0.16 eV, or 12% of their mean size"}, "activation energy, with its formation, eV": {"r²SCAN": 3.77, "PBEsol": 4.39, "RPBE": 3.71, "spread": "0.68 eV, or 17% of their mean size"}, "r²SCAN migration volume": 0.6, "rates": {"r²SCAN unstable mode, i THz": 3.3, "r²SCAN Vineyard prefactor from form 1, in the fixed cell, THz": 4.2, "prefactor with thermal expansion, as used, THz": 5.7, "prefactor in a method with another limiting hop or lowest form, from r²SCAN's vibrations of those, with thermal expansion, as used, THz": {"PBEsol": 14.0, "RPBE": 14.0}, "log10 of the passages over one such saddle each way, per second, over the number of defects in the lowest form": {"100 °C": {"r²SCAN": -5.8, "PBEsol": -6.0, "RPBE": -3.9, "spread": 2.1}, "300 °C": {"r²SCAN": 0.7, "PBEsol": 0.7, "RPBE": 2.0, "spread": 1.3}, "400 °C": {"r²SCAN": 2.5, "PBEsol": 2.5, "RPBE": 3.7, "spread": 1.2}}}, "log10 of the defect's own diffusion coefficient at 300 °C, in cm²/s": {"r²SCAN": -14.4, "PBEsol": -15.0, "RPBE": -13.5}, "limiting saddle, in r²SCAN": {"moving atoms": [{"element": "Co", "off the straight line": 0.04, "neighbours": {"Si": "2 at 2.28, 1 at 2.30, 1 at 2.73", "Co": "1 at 2.36, 1 at 2.38, 1 at 2.79"}, "Bader charge": 0.06, "Bader volume": 11.9, "moment": 1.62}], "structure": {"elements, in order": "Si63Co63", "positions": [[12.4487, -5.0682, 3.6835], [2.8757, 0.682, 1.4726], [18.2103, 1.4918, 2.873], [10.2288, -5.9404, 0.6137], [8.14, -0.6265, 3.7576], [7.261, -3.7005, 1.5052], [13.8445, 5.8899, 2.8842], [5.8966, -1.5095, 0.7001], [8.0643, 3.7042, 3.7048], [7.2651, 0.6801, 1.5067], [5.0632, 1.5058, 2.8718], [5.8958, 2.8827, 0.6849], [16.8739, -5.1312, 8.0649], [7.1847, 0.7067, 5.8913], [22.5698, 1.5082, 7.2556], [14.6375, -5.8707, 5.058], [16.8492, -0.6693, 3.6705], [7.2594, 5.0764, 1.4991], [13.8289, -2.8713, 2.8699], [14.6597, -1.4978, 0.6763], [12.4467, -0.687, 3.7139], [11.635, -3.713, 1.4943], [9.4428, -2.8891, 2.876], [10.2667, -1.5104, 0.6821], [12.4698, -0.6976, 8.1129], [11.6254, -3.6936, 5.887], [18.2197, 5.8762, 7.264], [10.2454, -1.4635, 5.0473], [12.4572, 3.6831, 3.7089], [11.6314, 0.6842, 1.522], [9.4136, 1.4654, 2.9266], [10.2636, 2.8641, 0.7039], [12.4632, 3.6938, 8.0738], [11.7152, 0.6675, 5.9953], [10.2576, 2.9344, 5.0855], [12.4602, 8.0748, 3.6937], [11.6318, 5.0651, 1.5188], [9.4498, 5.8951, 2.869], [10.2348, 7.3066, 0.655], [21.2182, -0.6876, 8.0791], [11.6487, 5.0741, 5.8929], [18.202, -2.8755, 7.2633], [19.0329, -1.5027, 5.0698], [16.8436, -0.6905, 8.0819], [15.9992, -3.6749, 5.889], [13.8362, -2.8777, 7.2707], [14.6515, -1.4985, 5.0595], [16.8439, 3.6954, 3.6874], [16.0818, 0.6478, 1.4243], [13.837, 1.4972, 2.873], [14.6511, 2.8702, 0.6925], [16.8469, 3.7038, 8.0816], [16.026, 0.6847, 5.8835], [13.8515, 1.513, 7.2685], [14.6656, 2.8844, 5.0668], [16.993, 8.2278, 8.0913], [16.0358, 5.0912, 5.8986], [13.8478, 5.8977, 7.2593], [14.6603, 7.2706, 5.0762], [21.2208, 3.689, 8.0837], [20.3974, 0.6862, 5.8858], [18.2128, 1.5062, 7.262], [19.0295, 2.8738, 5.0565], [10.3065, -5.0365, 2.7982], [12.5167, -5.9396, 1.5419], [11.5865, -7.2183, 3.7333], [5.0171, -3.7544, 0.6466], [5.9538, -0.6298, 2.8403], [8.1356, -1.554, 1.5674], [7.221, -2.8096, 3.7582], [5.0404, 0.637, 0.6459], [14.696, -5.0183, 2.8245], [8.125, 2.8243, 1.5637], [7.2278, 1.5384, 3.7589], [13.7649, -8.1224, 5.011], [14.6938, -5.0183, 7.2183], [16.8163, -5.8668, 5.9292], [15.9146, -7.214, 8.109], [13.7891, -3.7383, 0.6301], [14.6989, -0.6283, 2.8127], [16.9129, -1.532, 1.5355], [15.974, -2.8103, 3.7324], [9.3921, -3.7522, 0.6327], [10.3044, -0.6323, 2.8408], [12.4997, -1.5563, 1.5596], [11.579, -2.8337, 3.736], [9.3966, -3.7533, 5.0165], [10.3888, -0.777, 7.2552], [12.52, -1.5739, 5.9398], [11.6133, -2.8538, 8.1492], [9.4008, 0.6304, 0.6393], [10.3086, 3.7359, 2.8471], [12.4997, 2.814, 1.5799], [11.5262, 1.5237, 3.8232], [9.4456, 0.9732, 5.9839], [19.0775, -5.0069, 7.1897], [12.5322, 2.8409, 5.9392], [11.6311, 1.5518, 8.15], [9.4004, 5.0065, 0.6479], [19.0846, -0.61, 2.7853], [3.754, -1.5653, 1.566], [11.5841, 5.9424, 3.7474], [18.15, -3.7242, 5.0254], [19.0787, -0.6373, 7.2122], [21.2722, -1.5522, 5.9382], [20.3522, -2.8347, 8.1284], [13.7686, -3.7355, 5.0133], [14.7076, -0.6382, 7.2138], [16.8876, -1.5478, 5.9302], [15.975, -2.8314, 8.1386], [13.7687, 0.6299, 0.6358], [14.7119, 3.7392, 2.8246], [8.1547, -5.993, 1.5376], [15.9752, 1.5502, 3.7389], [13.7896, 0.6431, 5.017], [14.7173, 3.7562, 7.2131], [16.8939, 2.8285, 5.9345], [15.9846, 1.5559, 8.1283], [13.7906, 5.0245, 5.0173], [23.4577, -0.6347, 7.2226], [8.1548, -1.5017, 5.9311], [16.0038, 5.9805, 8.1239], [18.1706, 0.6325, 5.0195], [19.0796, 3.7372, 7.213], [12.4942, -5.9328, 5.9245], [20.3525, 1.5525, 8.1343]]}}}}, "for reference, copper's vacancy, calculated alike": {"migration barrier, eV": {"r²SCAN": 0.81, "PBEsol": 0.82, "RPBE": 0.69}, "activation energy, with its formation, eV": {"r²SCAN": 1.96, "PBEsol": 2.07, "RPBE": 1.68}}, "doubts": ["Some of these results are doubtful; see the notes after them."], "notes_on_the_results": {"doubts": ["The potential's search left paths untried or unsettled that might be lower.", "The search found other magnetic states, lower by up to 0.04 eV in r²SCAN. Their energies are used, but their structures weren't relaxed again. r²SCAN tends to overstate metals' magnetism.", "In a run of the vibrations the program warned that an open shell of electrons makes a harmonic frequency unsure, so the entropies and prefactors are less sure."]}, "run_times": ["r²SCAN relaxation of the crystal, and its stresses in each functional, in our DFT code (8 atoms): 57 s on 16 vCPUs (AMD EPYC).", "r²SCAN relaxation in our DFT code, 12 runs (126 to 128 atoms): 10 to 25 s each on one H200.", "r²SCAN single point, with a search for lower electronic states, in our DFT code (128 atoms): 326 s on 16 vCPUs (AMD EPYC).", "PBEsol single point, with a search for lower electronic states, in our DFT code, 23 runs (126 to 128 atoms): 13 to 24 s each on one H200.", "RPBE single point, with a search for lower electronic states, in our DFT code, 22 runs (126 to 128 atoms): 16 to 39 s each on one H200.", "r²SCAN vibrations in our DFT code, 4 runs (126 to 128 atoms): 15 to 4,575 s each on one H200.", "search for forms and paths on a learned potential (126 atoms): 6,337 s on 16 vCPUs (AMD EPYC).", "r²SCAN single points on proposed structures in our DFT code, 6 runs (126 atoms): 742 to 1,245 s each on 16 vCPUs (AMD EPYC).", "r²SCAN climbing-image elastic band in our DFT code, 13 runs (126 atoms): 84 to 170 s each on one H200.", "r²SCAN single point, with a search for lower electronic states, in our DFT code, 21 runs (126 atoms): 29 to 88 s each on one H200.", "RPBE single point, with a search for lower electronic states, in our DFT code (126 atoms): 23 s on one H100.", "r²SCAN single point, with a search for lower electronic states, in our DFT code (126 atoms): 76 s on one H100."]}